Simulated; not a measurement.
{"formula": "Hf2Au3", "space_group": "P4/nmm", "property": "plasma frequency and Fermi velocity", "method": {"name": "r²SCAN", "program": "The DFT code and BoltzTraP2 26.3.1", "known_error": "In our tests on 28 metals, its plasma frequencies missed the measured ones by 13% in the median and were mostly too high, most of all in the magnets Fe and FeSn, at 1.7 and 2.6 times the measured."}, "notes": ["BoltzTraP2 interpolated the bands from 112 irreducible k-points. The sums over the Fermi surface are at 300 K, without spin–orbit coupling. The plasma frequency is Drude's, unscreened. All electrons are taken to have one mean free path λ, which isn't calculated. Correlations that make electrons heavier are left out."], "values": {"plasma_frequency_eV": 3.18, "rms_fermi_velocity_1e5_m_per_s": 5.02, "resistivity_times_mean_free_path_1e-16_ohm_m2": 25.6, "lowest_plasma_frequency_eV": 1.15, "highest_plasma_frequency_eV": 3.81, "resistivity_times_mean_free_path_along_best_axis_1e-16_ohm_m2": 17.9, "resistivity_times_mean_free_path_along_worst_axis_1e-16_ohm_m2": 171}, "structure": {"origin_choice": 2, "cell": {"a": 3.525, "c": 15.067}, "sites": [["Hf", "2c", 0.25, 0.25, 0.0615], ["Hf", "2c", 0.25, 0.25, 0.647], ["Au", "2c", 0.25, 0.25, 0.2588], ["Au", "2c", 0.25, 0.25, 0.4521], ["Au", "2c", 0.25, 0.25, 0.8433]], "relaxed_in": "r²SCAN", "starting_structure": "a guess, made by putting other elements into a structure that a learned potential had relaxed, and scaling its cell"}, "ground_state": {"method": "r²SCAN", "program": "dft", "energy_above_hull_meV_per_atom": 0, "magnetic_order": "none"}, "notes_on_the_results": {"notes": ["The plasma frequency is 3.81 eV in the ab plane and 1.15 along c, with a root mean square of 3.18. On their own k-mesh, these sums have 0.29 states per eV and atom at the Fermi level.", "The resistivity times λ is 17.9 × 10⁻¹⁶ Ω m² in the ab plane and 171 along c, with a harmonic mean of 25.6."]}, "run_times": {"this_property": ["r²SCAN single point with band energies (10 atoms, 256 k-points, bands at 56 k-points): 26 s on 4 vCPUs (Intel Xeon).", "r²SCAN single point with band energies, 2 runs (10 atoms, 256 k-points): 11 s (bands at 112 k-points) and 22 s (bands at 320 k-points) on 16 vCPUs.", "BoltzTraP2, band interpolation and Boltzmann transport, 2 runs (10 atoms, 6 bands): 3 s (56 irreducible k-points) and 3 s (112 irreducible k-points) on 4 vCPUs (Intel Xeon).", "Together these used 11 vCPU-minutes."]}}